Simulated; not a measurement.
{"series": "Diffusion of Co as an interstitial along grain boundaries of TaN (WC type)", "what_changes": "the boundary", "about": "These values are gathered from the members' own records, and the series may have further members that aren't given here. A pair of members is compared in the methods that have both. The methods disagree on it if two put it in opposite orders, each by more than any stated margin, and it's otherwise too close to tell if one is within that margin. Signs are counted likewise. A percentage is null where the mean size is within the margin. Agreement between methods doesn't show that they're right.", "quantities": [{"quantity": "migration barrier in the easiest direction, in eV", "methods_and_checks": ["r²SCAN forms and saddles in the DFT code, from a learned potential's search, with the other methods as single points on those structures, scaled to their own lattices. They're at 0 K, with one defect in a small periodic cell. Each migration barrier counts from the lowest state in its own cell, so a boundary that binds the mover can have a higher one than the crystal and still carry more. A migration barrier leaves out the cost of forming the defect. No antisites were sought. Too few measurements could be compared to pass or fail our migration barriers in conducting compounds. The mean error of r²SCAN was 1.56 eV for 3 loosely measured activation energies of guests in films of TiN (205% of their size, with all of ours too high). Such measurements disagree widely, and a film may have open gaps between its grains."], "members": [{"member": "(10-12) twin boundary", "r²SCAN": 0.57, "PBEsol": 0.62, "RPBE": 0.53}, {"member": "(10-11) twin boundary", "r²SCAN": 3.12, "PBEsol": 3.04, "RPBE": 2.81}, {"member": "Σ7 (21-30) twin boundary", "note": "For Co as an interstitial, at the boundary: its lowest form also has N of the clean cell over 0.7 Å from any site, as when the guest pushes an atom aside or takes its place. Its routes don't pass that form, so its barriers assume equilibrium between the forms, and leaving it may take more.", "r²SCAN": 1.16, "PBEsol": 1.2, "RPBE": 1.11}, {"member": "(11-21) twin boundary", "note": "For Co as an interstitial, at the boundary: its lowest form also has Ta of the clean cell over 0.7 Å from any site, as when the guest pushes an atom aside or takes its place.", "r²SCAN": 2.58, "PBEsol": 2.75, "RPBE": 2.28}, {"member": "(11-22) twin boundary", "r²SCAN": 0.85, "PBEsol": 0.95, "RPBE": 0.89}], "agreement": {"margin": 0.05, "PBEsol against r²SCAN": {"on_each_member's_sign": {"agree": 5, "disagree": 0}, "on_each_pair's_order": {"agree": 10, "disagree": 0}, "mean_difference": 0.056, "mean_absolute_difference_as_percent_of_the_mean_size": 5.3, "mean_absolute_difference_in_changes_between_members_as_percent_of_their_mean_size": 8.2}, "RPBE against r²SCAN": {"on_each_member's_sign": {"agree": 5, "disagree": 0}, "on_each_pair's_order": {"agree": 10, "disagree": 0}, "mean_difference": -0.132, "mean_absolute_difference_as_percent_of_the_mean_size": 8.9, "mean_absolute_difference_in_changes_between_members_as_percent_of_their_mean_size": 14.1}}}, {"quantity": "segregation energy of the lowest state, in eV (negative where it's bound)", "methods_and_checks": ["r²SCAN forms and saddles in the DFT code, from a learned potential's search, with the other methods as single points on those structures, scaled to their own lattices. They're at 0 K, with one defect in a small periodic cell. Each migration barrier counts from the lowest state in its own cell, so a boundary that binds the mover can have a higher one than the crystal and still carry more. A migration barrier leaves out the cost of forming the defect. No antisites were sought. Too few measurements could be compared to pass or fail our migration barriers in conducting compounds. The mean error of r²SCAN was 1.56 eV for 3 loosely measured activation energies of guests in films of TiN (205% of their size, with all of ours too high). Such measurements disagree widely, and a film may have open gaps between its grains. The perfect crystal's energy, from which a segregation energy counts, is corrected to a cell of 432 sites, by r²SCAN's change there, in every method. "], "members": [{"member": "(10-12) twin boundary", "r²SCAN": -4.81, "PBEsol": -4.61, "RPBE": -4.44}, {"member": "(10-11) twin boundary", "r²SCAN": -2.86, "PBEsol": -2.58, "RPBE": -2.59}, {"member": "Σ7 (21-30) twin boundary", "note": "For Co as an interstitial, at the boundary: its lowest form also has N of the clean cell over 0.7 Å from any site, as when the guest pushes an atom aside or takes its place. Its routes don't pass that form, so its barriers assume equilibrium between the forms, and leaving it may take more.", "r²SCAN": -5.88, "PBEsol": -5.64, "RPBE": -5.47}, {"member": "(11-21) twin boundary", "note": "For Co as an interstitial, at the boundary: its lowest form also has Ta of the clean cell over 0.7 Å from any site, as when the guest pushes an atom aside or takes its place.", "r²SCAN": -3.85, "PBEsol": -3.98, "RPBE": -3.92}, {"member": "(11-22) twin boundary", "r²SCAN": -6.94, "PBEsol": -6.82, "RPBE": -6.53}], "agreement": {"margin": 0.05, "PBEsol against r²SCAN": {"on_each_member's_sign": {"agree": 5, "disagree": 0}, "on_each_pair's_order": {"agree": 10, "disagree": 0}, "mean_difference": 0.142, "mean_absolute_difference_as_percent_of_the_mean_size": 4.0, "mean_absolute_difference_in_changes_between_members_as_percent_of_their_mean_size": 9.2}, "RPBE against r²SCAN": {"on_each_member's_sign": {"agree": 5, "disagree": 0}, "on_each_pair's_order": {"agree": 10, "disagree": 0}, "mean_difference": 0.278, "mean_absolute_difference_as_percent_of_the_mean_size": 6.3, "mean_absolute_difference_in_changes_between_members_as_percent_of_their_mean_size": 10.8}}}, {"quantity": "migration barrier in the easiest direction less the perfect crystal's, in eV", "methods_and_checks": ["r²SCAN forms and saddles in the DFT code, from a learned potential's search, with the other methods as single points on those structures, scaled to their own lattices. They're at 0 K, with one defect in a small periodic cell. Each migration barrier counts from the lowest state in its own cell, so a boundary that binds the mover can have a higher one than the crystal and still carry more. A migration barrier leaves out the cost of forming the defect. No antisites were sought. Too few measurements could be compared to pass or fail our migration barriers in conducting compounds. The mean error of r²SCAN was 1.56 eV for 3 loosely measured activation energies of guests in films of TiN (205% of their size, with all of ours too high). Such measurements disagree widely, and a film may have open gaps between its grains."], "members": [{"member": "(10-12) twin boundary", "r²SCAN": -3.91, "PBEsol": -3.71, "RPBE": -3.52}, {"member": "(10-11) twin boundary", "r²SCAN": -1.37, "PBEsol": -1.29, "RPBE": -1.24}, {"member": "Σ7 (21-30) twin boundary", "note": "For Co as an interstitial, at the boundary: its lowest form also has N of the clean cell over 0.7 Å from any site, as when the guest pushes an atom aside or takes its place. Its routes don't pass that form, so its barriers assume equilibrium between the forms, and leaving it may take more.", "r²SCAN": -3.32, "PBEsol": -3.13, "RPBE": -2.94}, {"member": "(11-21) twin boundary", "note": "For Co as an interstitial, at the boundary: its lowest form also has Ta of the clean cell over 0.7 Å from any site, as when the guest pushes an atom aside or takes its place.", "r²SCAN": -1.9, "PBEsol": -1.58, "RPBE": -1.77}, {"member": "(11-22) twin boundary", "r²SCAN": -3.63, "PBEsol": -3.38, "RPBE": -3.16}], "agreement": {"margin": 0.05, "PBEsol against r²SCAN": {"on_each_member's_sign": {"agree": 5, "disagree": 0}, "on_each_pair's_order": {"agree": 10, "disagree": 0}, "mean_difference": 0.208, "mean_absolute_difference_as_percent_of_the_mean_size": 7.4, "mean_absolute_difference_in_changes_between_members_as_percent_of_their_mean_size": 7.9}, "RPBE against r²SCAN": {"on_each_member's_sign": {"agree": 5, "disagree": 0}, "on_each_pair's_order": {"agree": 10, "disagree": 0}, "mean_difference": 0.3, "mean_absolute_difference_as_percent_of_the_mean_size": 10.6, "mean_absolute_difference_in_changes_between_members_as_percent_of_their_mean_size": 13.8}}}, {"quantity": "activation energy of that mover's dilute flux in the easiest direction less the perfect crystal's, in eV (with the segregation energy counted)", "methods_and_checks": ["r²SCAN forms and saddles in the DFT code, from a learned potential's search, with the other methods as single points on those structures, scaled to their own lattices. They're at 0 K, with one defect in a small periodic cell. Each migration barrier counts from the lowest state in its own cell, so a boundary that binds the mover can have a higher one than the crystal and still carry more. A migration barrier leaves out the cost of forming the defect. No antisites were sought. Too few measurements could be compared to pass or fail our migration barriers in conducting compounds. The mean error of r²SCAN was 1.56 eV for 3 loosely measured activation energies of guests in films of TiN (205% of their size, with all of ours too high). Such measurements disagree widely, and a film may have open gaps between its grains. The perfect crystal's energy, from which a segregation energy counts, is corrected to a cell of 432 sites, by r²SCAN's change there, in every method. "], "members": [{"member": "(10-12) twin boundary", "r²SCAN": -8.72, "PBEsol": -8.32, "RPBE": -7.95}, {"member": "(10-11) twin boundary", "r²SCAN": -4.22, "PBEsol": -3.87, "RPBE": -3.83}, {"member": "Σ7 (21-30) twin boundary", "note": "For Co as an interstitial, at the boundary: its lowest form also has N of the clean cell over 0.7 Å from any site, as when the guest pushes an atom aside or takes its place. Its routes don't pass that form, so its barriers assume equilibrium between the forms, and leaving it may take more.", "r²SCAN": -9.19, "PBEsol": -8.77, "RPBE": -8.41}, {"member": "(11-21) twin boundary", "note": "For Co as an interstitial, at the boundary: its lowest form also has Ta of the clean cell over 0.7 Å from any site, as when the guest pushes an atom aside or takes its place.", "r²SCAN": -5.75, "PBEsol": -5.56, "RPBE": -5.69}, {"member": "(11-22) twin boundary", "r²SCAN": -10.58, "PBEsol": -10.19, "RPBE": -9.68}], "agreement": {"margin": 0.05, "PBEsol against r²SCAN": {"on_each_member's_sign": {"agree": 5, "disagree": 0}, "on_each_pair's_order": {"agree": 10, "disagree": 0}, "mean_difference": 0.35, "mean_absolute_difference_as_percent_of_the_mean_size": 4.6, "mean_absolute_difference_in_changes_between_members_as_percent_of_their_mean_size": 3.2}, "RPBE against r²SCAN": {"on_each_member's_sign": {"agree": 5, "disagree": 0}, "on_each_pair's_order": {"agree": 10, "disagree": 0}, "mean_difference": 0.58, "mean_absolute_difference_as_percent_of_the_mean_size": 7.5, "mean_absolute_difference_in_changes_between_members_as_percent_of_their_mean_size": 12.8}}}]}